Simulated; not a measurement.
{"material": "Fm-3m GeTe(100) on Fm-3m ZrO₂(111)", "family": "junctions of semiconductors and insulators", "design": {"substrate": "ZrO2 Fm-3m", "film": "GeTe Fm-3m", "fit": 1}, "method": "One abrupt interface between two stoichiometric slabs in vacuum, at 0 K, with the film strained to the substrate. Indices are on the axes of each space group's standard setting. Each crystal was relaxed beforehand in r²SCAN+rVV10 in VASP. The learned potential PET-MAD ranked its faces and endings, and with D3 chose the arrangement, and but for magnetic metals and some other magnets set the film's thinning and inner displacements and each slab's far face, which DFT holds as they are. r²SCAN+rVV10 in our DFT code (PAW, 480 eV, dipole correction) relaxed up to 6 Å on each side of the interface, and the same atoms of each slab alone, for up to three pairs of endings. The values are those of the pair with the highest work of separation less the cost of its two cuts, which is the potential's less what the bare slabs gain in DFT. Band edges are those of the unstrained bulk crystals in HSE06, plus any spin–orbit shift from r²SCAN in VASP, lined up by the atoms' potentials in each slab's middle, and followed to the interface along any field there.", "check_against_measurements": {"summary": "The valence offsets were compared with published measurements on 103 pairs, whatever face was measured, and the conduction offsets on 40, many of them derived from measured gaps. They were 0.91 and 0.93 eV off (root mean square). Half of the valence offsets were within 0.38 eV, but 19 missed by over 1 eV, and the worst by 3.9 eV. Sorted afterwards, those with a face that is said to be made neutral by a partly filled plane, or with a warning of a field, did no better than predicting no change, and those with a gap of over 6 eV were about 1.2 eV off. The work and the dipole are unchecked. About a fifth of the library was added after this comparison: most of its magnets, ordered alloys and semimetals, every crystal of over 24 atoms, and those with Pr, Nd or a noble gas.", "properties": {"valence offset": {"bar": "missed, with a mean error in a change of 0.92 eV, against a bar of 0.35 and 1.76 for predicting no change", "least_change_taken_as_resolved": "0.95 eV"}, "conduction offset": {"bar": "missed, with a mean error in a change of 0.70 eV, against a bar of 0.35 and 1.42 for predicting no change", "least_change_taken_as_resolved": "0.95 eV"}}}, "known_limit": "Our DFT code often warns that a k-mesh, which is shifted off Γ, lacks the crystal's symmetry. For 107 bulk crystals with that warning, the HSE06 gaps were within 0.1 eV of VASP's. Its effect on the slabs is untested.", "warnings": ["Spin–orbit coupling may close or invert GeTe's gap, which these edges don't allow for, so they may be out by a few tenths of an eV.", "Nothing tests how far the two crystals would react in time, or whether this interface could be grown. Other faces, endings or oxygen contents can give very different values."], "caution": "Some of these results are doubtful; see the notes after them.", "substrate": {"formula": "ZrO2", "space_group": "Fm-3m", "lattice_lengths_A": [5.081, 5.081, 5.081], "face": "(111)", "cells_in_the_ending": 1, "outer_planes_before_relaxing": "O, Zr at 0.7 Å, O at 1.5 Å, O at 2.9 Å", "on_the_relaxed_bare_face": "each element's outermost atom lies at a depth of 0.0 Å for O and 0.8 Å for Zr", "hse06_gap_eV": 5.0, "r2scan_rvv10_gap_without_spin_orbit_coupling_eV": 3.89, "spin_orbit_coupling_included": true, "bare_ionisation_energy_eV": 7.88, "bare_electron_affinity_eV": 2.88}, "film": {"formula": "GeTe", "space_group": "Fm-3m", "lattice_lengths_A": [5.945, 5.945, 5.945], "face": "(100)", "cells_in_the_ending": 1, "outer_planes_before_relaxing": "GeTe, GeTe at 3.0 Å", "on_the_relaxed_bare_face": "each element's outermost atom lies at a depth of 0.0 Å for Te and 0.2 Å for Ge", "note": "The lattice lengths are the unstrained crystal's, and the bare levels the strained film's.", "hse06_gap_eV": 0.28, "r2scan_rvv10_gap_without_spin_orbit_coupling_eV": 0.12, "spin_orbit_coupling_included": true, "bare_ionisation_energy_eV": 4.4, "bare_electron_affinity_eV": 4.11}, "fit": "3 cells of GeTe(100) on 5 of ZrO₂(111), with [001] along [1-21], in 55.9 Å² and 153 atoms; the film is strained by +4.7% and +0.7% in the plane and −0.1% along its normal", "values": {"valence_offset_eV": 4.24, "conduction_offset_eV": -0.48, "work_of_separation_J_per_m2": 0.44, "shortest_distance_across_A": 1.9, "interface_dipole_eV": 0.75, "alignment": "straddling (type I), with the lower conduction edge in GeTe and the higher valence edge in GeTe"}, "standard_errors": {}, "definitions": {"valence_offset_eV": "The film's valence edge less the substrate's.", "conduction_offset_eV": "The film's conduction edge less the substrate's.", "work_of_separation_J_per_m2": "The energy to part the interface into two relaxed slabs, with the film still strained.", "shortest_distance_across_A": "The shortest distance between an atom of the substrate and one of the film.", "interface_dipole_eV": "How far joining raises the film's levels against the substrate's, from where a common vacuum level puts them."}, "search": ["the learned potential PET-MAD, with D3's dispersion, relaxed 32 placings, and has a work of separation of 0.62 J/m² for this one", "ZrO₂ ends, before relaxing and in one cell of its face, in O, Zr at 0.7 Å, O at 1.5 Å, O at 2.9 Å", "GeTe ends, before relaxing and in one cell of its face, in GeTe, GeTe at 3.0 Å"], "other_endings": [], "bonding": "shortest distance across 1.90 Å (Ge–O, the film's atom first); contacts within 1.17 times their covalent radii and 0.7 Å of both atoms' shortest: Ge–O 1.8 per nm² at 1.90 Å, Te–Zr 3.6 per nm² at 3.42–3.57 Å", "structure": {"cell_A": [[0.0, 6.223, 0.0], [-8.982, -3.111, 0.0], [0.0, 0.0, 56.0]], "symbols": "O Zr O O Zr O O Zr O O Zr O O Zr O O Zr O O Zr O O Zr O O Zr O O Zr O O Zr O O Zr O O Zr O O Zr O O Zr O O Zr O O Zr O O Zr O O Zr O O Zr O O Zr O O Zr O O Zr O O Zr O O Zr O O Zr O O Zr O O Zr O O Zr O O Zr O O Zr O O Zr O O Zr O O Zr O O Zr O Ge Te Ge Te Ge Te Ge Te Ge Te Ge Te Ge Te Ge Te Ge Te Ge Te Ge Te Ge Te Ge Te Ge Te Ge Te Ge Te Ge Te Ge Te Ge Te Ge Te Ge Te Ge Te Ge Te Ge Te", "substrate_atoms": 105, "positions_from_the_learned_potential_A": [[-7.18, 2.07, 6.55], [-7.19, -0.01, 7.34], [-5.39, 1.04, 8.08], [-7.18, -0.0, 9.49], [-5.39, 1.03, 10.24], [-7.18, 2.07, 10.96], [-5.39, 1.04, 12.43], [-7.19, 2.07, 13.17], [-7.19, 0.0, 13.9], [-7.19, 2.07, 15.37], [-7.19, 0.0, 16.1], [-5.39, 1.04, 16.83], [-7.19, 0.0, 18.3], [-5.39, 1.04, 19.03], [-7.19, 2.07, 19.77], [-5.39, 1.12, 21.31], [-7.18, 2.1, 21.98], [-7.18, -0.07, 22.69], [-7.07, 2.0, 24.19], [-7.39, -0.04, 24.8], [-5.37, 1.93, 26.38], [-3.59, 2.07, 6.55], [-3.59, -0.01, 7.34], [-1.79, 1.04, 8.08], [-3.59, -0.0, 9.49], [-1.8, 1.03, 10.24], [-3.59, 2.07, 10.96], [-1.8, 1.04, 12.43], [-3.59, 2.07, 13.17], [-3.59, 0.0, 13.9], [-3.59, 2.07, 15.37], [-3.59, 0.0, 16.1], [-1.8, 1.04, 16.83], [-3.59, 0.0, 18.3], [-1.8, 1.04, 19.03], [-3.59, 2.07, 19.77], [-1.8, 1.03, 21.28], [-3.6, 2.1, 21.98], [-3.6, -0.07, 22.69], [-3.7, 1.99, 24.18], [-3.39, -0.04, 24.8], [-1.73, 1.01, 25.63], [-5.39, -1.04, 6.55], [-5.39, 3.1, 7.34], [-3.59, 4.15, 8.08], [-5.39, 3.11, 9.49], [-3.6, 4.15, 10.24], [-5.39, -1.04, 10.96], [-3.59, 4.15, 12.43], [-5.39, -1.04, 13.17], [-5.39, 3.11, 13.9], [-5.39, -1.04, 15.37], [-5.39, 3.11, 16.1], [-3.59, 4.15, 16.83], [-5.39, 3.11, 18.3], [-3.59, 4.15, 19.03], [-5.39, -1.04, 19.77], [-3.59, 4.13, 21.22], [-5.39, -1.0, 21.89], [-5.39, 3.33, 22.82], [-5.39, -0.66, 24.53], [-5.39, 3.36, 24.97], [-3.5, 4.18, 25.58], [-8.98, -1.04, 6.55], [-0.0, 6.21, 7.34], [-7.18, -2.08, 8.08], [-8.98, 3.11, 9.49], [-7.19, -2.08, 10.24], [-8.98, -1.04, 10.96], [-7.19, -2.07, 12.43], [0.0, 2.07, 13.17], [-0.0, 0.0, 13.9], [0.0, 2.07, 15.37], [-0.0, 0.0, 16.1], [-7.19, -2.07, 16.83], [-0.0, 0.0, 18.3], [-7.19, -2.07, 19.03], [0.0, 2.07, 19.77], [-7.19, -2.09, 21.22], [-0.0, 2.05, 21.92], [-8.91, 3.1, 22.74], [-0.05, 2.08, 24.08], [-8.92, 3.05, 24.87], [-7.28, -2.04, 25.59], [-1.79, 5.19, 6.55], [-1.8, 3.1, 7.34], [-8.98, 1.04, 8.08], [-1.8, 3.11, 9.49], [-0.0, 4.15, 10.24], [-1.8, 5.18, 10.96], [-0.0, 4.15, 12.43], [-1.8, 5.19, 13.17], [-1.8, 3.11, 13.9], [-1.8, 5.19, 15.37], [-1.8, 3.11, 16.1], [-0.0, 4.15, 16.83], [-1.8, 3.11, 18.3], [0.0, 4.15, 19.03], [-1.8, 5.19, 19.77], [-8.98, 1.03, 21.28], [-1.8, 5.16, 21.92], [-1.86, 3.1, 22.74], [-1.75, 5.19, 24.08], [-1.85, 3.06, 24.87], [-0.07, 4.13, 25.63], [-5.52, -0.32, 49.3], [-5.39, 2.45, 49.45], [-5.51, 2.74, 46.65], [-5.39, -0.64, 46.55], [-5.46, -0.48, 43.42], [-5.46, 2.64, 43.42], [-5.46, 2.64, 40.45], [-5.46, -0.48, 40.45], [-5.46, -0.48, 37.48], [-5.46, 2.64, 37.48], [-5.46, 2.64, 34.51], [-5.46, -0.48, 34.51], [-5.36, -0.82, 31.26], [-5.5, 2.62, 31.57], [-5.36, 2.09, 28.21], [-5.48, -0.77, 28.43], [-2.53, 2.79, 49.3], [-2.4, -0.66, 49.45], [-2.52, -0.37, 46.65], [-2.4, 2.47, 46.55], [-2.46, 2.64, 43.42], [-2.46, -0.48, 43.42], [-2.46, -0.48, 40.45], [-2.46, 2.64, 40.45], [-2.46, 2.64, 37.48], [-2.46, -0.48, 37.48], [-2.46, -0.48, 34.51], [-2.46, 2.64, 34.51], [-2.37, 2.79, 31.25], [-2.53, -0.62, 31.34], [-2.26, -0.25, 28.61], [-2.53, 2.48, 28.49], [-8.52, 2.79, 49.3], [-8.39, -0.66, 49.45], [-8.51, -0.37, 46.65], [-8.39, 2.47, 46.55], [-8.45, 2.64, 43.42], [-8.45, -0.48, 43.42], [-8.45, -0.48, 40.45], [-8.45, 2.64, 40.45], [-8.45, 2.64, 37.48], [-8.45, -0.48, 37.48], [-8.45, -0.48, 34.51], [-8.45, 2.64, 34.51], [-8.27, 2.47, 31.37], [-8.48, -0.36, 31.36], [-8.25, -0.73, 28.62], [-8.46, 2.77, 28.53]], "relaxed_positions_A": [[-7.18, 2.07, 6.55], [-7.19, -0.01, 7.34], [-5.39, 1.04, 8.08], [-7.18, -0.0, 9.49], [-5.39, 1.03, 10.24], [-7.18, 2.07, 10.96], [-5.39, 1.04, 12.43], [-7.19, 2.07, 13.17], [-7.19, 0.0, 13.9], [-7.19, 2.07, 15.37], [-7.19, 0.0, 16.1], [-5.39, 1.04, 16.83], [-7.19, 0.0, 18.3], [-5.39, 1.04, 19.03], [-7.19, 2.07, 19.77], [-5.39, 1.11, 21.3], [-7.19, 2.1, 22.01], [-7.21, -0.06, 22.67], [-7.1, 1.98, 24.15], [-7.36, -0.04, 24.8], [-5.34, 1.72, 26.21], [-3.59, 2.07, 6.55], [-3.59, -0.01, 7.34], [-1.79, 1.04, 8.08], [-3.59, -0.0, 9.49], [-1.8, 1.03, 10.24], [-3.59, 2.07, 10.96], [-1.8, 1.04, 12.43], [-3.59, 2.07, 13.17], [-3.59, 0.0, 13.9], [-3.59, 2.07, 15.37], [-3.59, 0.0, 16.1], [-1.8, 1.04, 16.83], [-3.59, 0.0, 18.3], [-1.8, 1.04, 19.03], [-3.59, 2.07, 19.77], [-1.8, 1.04, 21.26], [-3.59, 2.1, 22.0], [-3.57, -0.06, 22.67], [-3.67, 1.98, 24.13], [-3.43, -0.03, 24.8], [-1.73, 1.02, 25.6], [-5.39, -1.04, 6.55], [-5.39, 3.1, 7.34], [-3.59, 4.15, 8.08], [-5.39, 3.11, 9.49], [-3.6, 4.15, 10.24], [-5.39, -1.04, 10.96], [-3.59, 4.15, 12.43], [-5.39, -1.04, 13.17], [-5.39, 3.11, 13.9], [-5.39, -1.04, 15.37], [-5.39, 3.11, 16.1], [-3.59, 4.15, 16.83], [-5.39, 3.11, 18.3], [-3.59, 4.15, 19.03], [-5.39, -1.04, 19.77], [-3.59, 4.12, 21.21], [-5.39, -0.99, 21.98], [-5.39, 3.29, 22.8], [-5.39, -0.68, 24.32], [-5.38, 3.28, 24.94], [-3.55, 4.16, 25.52], [-8.98, -1.04, 6.55], [-0.0, 6.21, 7.34], [-7.18, -2.08, 8.08], [-8.98, 3.11, 9.49], [-7.19, -2.08, 10.24], [-8.98, -1.04, 10.96], [-7.19, -2.07, 12.43], [0.0, 2.07, 13.17], [0.0, 0.0, 13.9], [0.0, 2.07, 15.37], [0.0, 0.0, 16.1], [-7.19, -2.07, 16.83], [0.0, 0.0, 18.3], [-7.19, -2.07, 19.03], [0.0, 2.07, 19.77], [-7.19, -2.1, 21.21], [-0.01, 2.04, 21.95], [-8.94, 3.1, 22.74], [-0.03, 2.08, 24.1], [-8.94, 3.05, 24.96], [-7.22, -2.06, 25.52], [-1.79, 5.19, 6.55], [-1.8, 3.1, 7.34], [-8.98, 1.04, 8.08], [-1.8, 3.11, 9.49], [-0.0, 4.15, 10.24], [-1.8, 5.18, 10.96], [0.0, 4.15, 12.43], [-1.8, 5.19, 13.17], [-1.8, 3.11, 13.9], [-1.8, 5.19, 15.37], [-1.8, 3.11, 16.1], [0.0, 4.15, 16.83], [-1.8, 3.11, 18.3], [0.0, 4.15, 19.03], [-1.8, 5.19, 19.77], [-8.98, 1.03, 21.25], [-1.78, 5.16, 21.96], [-1.84, 3.11, 22.74], [-1.76, 5.2, 24.1], [-1.84, 3.07, 24.91], [-0.07, 4.11, 25.6], [-5.55, -0.34, 49.12], [-5.42, 2.43, 49.27], [-5.54, 2.72, 46.46], [-5.42, -0.67, 46.37], [-5.49, -0.5, 43.23], [-5.49, 2.61, 43.23], [-5.49, 2.61, 40.26], [-5.49, -0.5, 40.26], [-5.49, -0.5, 37.29], [-5.49, 2.61, 37.29], [-5.49, 2.61, 34.32], [-5.49, -0.5, 34.32], [-5.37, -0.87, 31.22], [-5.49, 2.56, 31.43], [-5.36, 1.96, 28.1], [-5.49, -0.82, 28.34], [-2.56, 2.77, 49.12], [-2.43, -0.68, 49.27], [-2.55, -0.39, 46.46], [-2.43, 2.44, 46.37], [-2.49, 2.61, 43.23], [-2.49, -0.5, 43.23], [-2.49, -0.5, 40.26], [-2.49, 2.61, 40.26], [-2.49, 2.61, 37.29], [-2.49, -0.5, 37.29], [-2.49, -0.5, 34.32], [-2.49, 2.61, 34.32], [-2.39, 2.82, 31.19], [-2.53, -0.58, 31.23], [-2.29, -0.21, 28.48], [-2.55, 2.52, 28.37], [-8.55, 2.77, 49.12], [-8.42, -0.68, 49.27], [-8.54, -0.39, 46.46], [-8.42, 2.44, 46.37], [-8.48, 2.61, 43.23], [-8.48, -0.5, 43.23], [-8.48, -0.5, 40.26], [-8.48, 2.61, 40.26], [-8.48, 2.61, 37.29], [-8.48, -0.5, 37.29], [-8.48, -0.5, 34.32], [-8.48, 2.61, 34.32], [-8.28, 2.44, 31.36], [-8.49, -0.4, 31.26], [-8.29, -0.72, 28.51], [-8.52, 2.79, 28.34]], "largest_force_eV_per_A": 0.072}, "notes_on_the_results": {"warnings": ["In the slab of GeTe, the elements' potentials have shifted from the bulk's by amounts that differ by 0.26 eV, and their mean places its edges.", "The crystals have begun to react or mix, and the values include that. These atoms have lost at least half of their shortest bonds to their own crystal, and are bonded to the other: 1 O of ZrO₂ (from Zr to Ge)."]}, "run_times": ["structure search with the learned potential PET-MAD and D3 (153 atoms): 335 s on 16 vCPUs (AMD EPYC).", "r²SCAN+rVV10 potentials and edges of a bulk crystal in our DFT code, 2 runs (2 to 3 atoms): 3 s each on 16 vCPUs (AMD EPYC).", "HSE06 band edges of a bulk crystal in our DFT code, 2 runs (2 to 3 atoms): 5 to 7 s each on 16 vCPUs (AMD EPYC, Intel Xeon).", "r²SCAN+rVV10 relaxation of a slab in our DFT code, 3 runs (48 to 153 atoms): 58 to 562 s each on 16 vCPUs (AMD EPYC).", "r²SCAN+rVV10 single point of a slab in our DFT code, 3 runs (48 to 153 atoms): 73 to 325 s each on 16 vCPUs (AMD EPYC)."]}